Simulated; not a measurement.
{"material": "Pnma IrGe(001) on C2/c GdNbO₄(010)", "family": "metals on semiconductors and insulators", "design": {"substrate": "GdNbO4", "film": "IrGe", "fit": 1}, "method": "One abrupt interface between two stoichiometric slabs in vacuum, at 0 K, with the film strained to the substrate. Indices are on the axes of each space group's standard setting. Each crystal was relaxed beforehand in r²SCAN+rVV10 in VASP. The learned potential PET-MAD ranked its faces and endings, and with D3 chose the arrangement, and but for magnetic metals and some other magnets set the film's thinning and inner displacements and each slab's far face, which DFT holds as they are. r²SCAN+rVV10 in our DFT code (PAW, 480 eV, dipole correction) relaxed up to 6 Å on each side of the interface, and the same atoms of each slab alone, for up to three pairs of endings. The values are those of the pair with the highest work of separation less the cost of its two cuts, which is the potential's less what the bare slabs gain in DFT. Band edges are those of the unstrained bulk crystals in HSE06, plus any spin–orbit shift from r²SCAN in VASP, lined up by the atoms' potentials in each slab's middle, and followed to the interface along any field there.", "check_against_measurements": {"summary": "The barriers were compared with published measurements on 249 pairs, whatever face was measured and with a pair's two barriers related by its measured gap, and were 0.45 eV off for electrons and 0.53 for holes (root mean square), with the largest misses on wide gaps. Their differences between two substrates under one metal beat predicting none, though for electrons only narrowly without the gaps of over 5 eV, but those between two metals on one substrate didn't: they were 0.44 eV off against 0.38, though 70% of those measured at 0.2 eV or more had the right sign. The works were compared with those of 62 pairs, mostly from liquid drops on ceramics or glass and then raised by 28% (the median by which the solid metals' calculated surface energies exceed their liquids' measured surface tensions), and were 0.76 J/m² too high on average, most of all on nitrides, SiC and diamond, and their differences were worse than predicting none (1.04 against 0.54 J/m²). The dipole is unchecked. Where two metals' barriers were calculated to differ by 0.65 eV or more, the measured difference was typically a third of that, so a ranking of metals is the calculation's, and may not hold in real contacts. The 25 electron barriers that were calculated at 0.6 eV or less, with 1.5 eV or more for holes, were 0.5 eV too low on average. About a fifth of the library was added after this comparison: most of its magnets, ordered alloys and semimetals, every crystal of over 24 atoms, and those with Pr, Nd or a noble gas. Eleven electron barriers with those metals, seven of them Cr's, were then 0.77 eV off, or 0.43 without Cr on BN, which was 2.2 eV too low. Three more were stopped unfinished.", "properties": {"electron barrier": {"bar": "missed, with an error in a change of substrate of 0.63 eV, against a bar of 0.40 and 1.31 for predicting no change", "least_change_taken_as_resolved": "0.65 eV"}, "hole barrier": {"bar": "missed, with an error in a change of substrate of 0.80 eV, against a bar of 0.40 and 1.71 for predicting no change", "least_change_taken_as_resolved": "0.8 eV"}}, "failed": {"a barrier's change between two metals on one substrate": "an error of 0.44 eV, against a bar of 0.40 and 0.38 for predicting no change", "work of separation": "an error in a change of 1.04 J/m², against a bar of 0.45 and 0.54 for predicting no change"}}, "known_limit": "Against measurements of liquid metals on crystals with a gap, this method's works of separation did worse than predicting no change. They are those of ideal, clean faces, and can be many times the measured ones, above all on diamond, SiC and nitrides. Where our DFT code holds a lanthanide's 4f shell in the core, it uses pslibrary's PAW files with an added f projector. That projector was set by agreement with VASP, so a repeat in VASP isn't wholly independent.", "warnings": ["The 4f electrons of Gd are held in the core, as for a trivalent atom, by pslibrary's PAW files with an added f projector that was set by agreement with VASP.", "Nothing tests how far the two crystals would react in time, or whether this interface could be grown. Other faces, endings or oxygen contents can give very different values."], "substrate": {"formula": "GdNbO4", "space_group": "C2/c", "lattice_lengths_A": [7.089, 11.015, 5.095], "face": "(010)", "cells_in_the_ending": 1, "outer_planes_before_relaxing": "O₂, GdNb at 1.0 Å, O₂ at 2.0 Å, O₂ at 2.7 Å", "on_the_relaxed_bare_face": "each element's outermost atom lies at a depth of 0.0 Å for O, 0.9 Å for Gd and 1.1 Å for Nb", "hse06_gap_eV": 5.19, "r2scan_rvv10_gap_without_spin_orbit_coupling_eV": 4.12, "spin_orbit_coupling_included": true, "bare_ionisation_energy_eV": 8.29, "bare_electron_affinity_eV": 3.1}, "film": {"formula": "IrGe", "space_group": "Pnma", "lattice_lengths_A": [5.56, 3.551, 6.255], "face": "(001)", "cells_in_the_ending": 1, "outer_planes_before_relaxing": "Ge, Ir at 0.8 Å, Ir at 1.3 Å, Ge at 2.2 Å", "on_the_relaxed_bare_face": "each element's outermost atom lies at a depth of 0.0 Å for Ge and 0.8 Å for Ir", "note": "The lattice lengths are the unstrained crystal's, and the bare levels the strained film's.", "bare_work_function_eV": 4.77}, "fit": "4 cells of IrGe(001) on 3 of GdNbO₄(010), with [010] along [100], in 81.2 Å² and 208 atoms; the film is strained by +4.2% and −1.4% in the plane and −1.3% along its normal", "values": {"electron_barrier_eV": 0.9, "hole_barrier_eV": 4.29, "work_of_separation_J_per_m2": 0.7, "shortest_distance_across_A": 1.93, "interface_dipole_eV": 0.77}, "standard_errors": {}, "definitions": {"electron_barrier_eV": "The substrate's conduction edge less the Fermi level.", "hole_barrier_eV": "The Fermi level less the substrate's valence edge.", "work_of_separation_J_per_m2": "The energy to part the interface into two relaxed slabs, with the film still strained.", "shortest_distance_across_A": "The shortest distance between an atom of the substrate and one of the film.", "interface_dipole_eV": "How far joining raises the film's levels against the substrate's, from where a common vacuum level puts them."}, "search": ["the learned potential PET-MAD, with D3's dispersion, relaxed 32 placings, and has a work of separation of 0.74 J/m² for this one", "GdNbO₄ ends, before relaxing and in one cell of its face, in O₂, GdNb at 1.0 Å, O₂ at 2.0 Å, O₂ at 2.7 Å", "IrGe ends, before relaxing and in one cell of its face, in Ge, Ir at 0.8 Å, Ir at 1.3 Å, Ge at 2.2 Å", "the potential has no spin, and was given Y in place of Gd"], "other_endings": [], "bonding": "shortest distance across 1.93 Å (Ge–O, the film's atom first); contacts within 1.17 times their covalent radii and 0.7 Å of both atoms' shortest: Ge–O 3.7 per nm² at 1.93–2.07 Å, Ir–Gd 3.7 per nm² at 3.17–3.54 Å, Ge–Gd 1.2 per nm² at 3.33 Å", "structure": {"cell_A": [[-4.697, 5.31, 0.0], [-10.588, -5.31, 0.0], [0.0, 0.0, 48.0]], "symbols": "O O Gd Nb O O O O Nb Gd O O O O Gd Nb O O O O Nb Gd O O O O Gd Nb O O O O Nb Gd O O O O Gd Nb O O O O Nb Gd O O O O Gd Nb O O O O Nb Gd O O O O Gd Nb O O O O Nb Gd O O O O Gd Nb O O O O Nb Gd O O O O Gd Nb O O O O Nb Gd O O O O Gd Nb O O O O Nb Gd O O O O Gd Nb O O O O Nb Gd O O O O Gd Nb O O O O Nb Gd O O O O Gd Nb O O O O Nb Gd O O Ge Ir Ir Ge Ge Ir Ir Ge Ge Ir Ir Ge Ge Ir Ir Ge Ge Ir Ir Ge Ge Ir Ir Ge Ge Ir Ir Ge Ge Ir Ir Ge Ge Ir Ir Ge Ge Ir Ir Ge Ge Ir Ir Ge Ge Ir Ir Ge Ge Ir Ir Ge Ge Ir Ir Ge Ge Ir Ir Ge Ge Ir Ir Ge", "substrate_atoms": 144, "positions_from_the_learned_potential_A": [[-4.95, 4.22, 7.11], [-7.39, 1.1, 7.11], [-8.72, 2.66, 8.1], [-6.37, 0.0, 8.15], [-7.19, 4.04, 8.97], [-5.14, 1.27, 8.97], [-7.75, 1.32, 9.79], [-4.99, -1.32, 9.79], [-8.92, 0.0, 10.56], [-6.17, 2.66, 10.8], [-10.13, 0.85, 11.67], [-2.6, -0.85, 11.67], [-7.52, 1.81, 12.55], [-5.21, -1.81, 12.55], [-1.27, -0.0, 13.44], [-8.72, 2.66, 13.69], [-9.87, 1.36, 14.51], [-2.87, -1.36, 14.51], [-5.02, 3.95, 15.22], [-7.32, 1.36, 15.22], [-6.17, 2.66, 16.04], [-8.92, 0.0, 16.28], [-7.36, 3.5, 17.18], [-4.98, 1.81, 17.18], [-4.78, 4.47, 18.06], [-7.56, 0.84, 18.06], [-8.72, 2.66, 18.95], [-6.37, -0.0, 19.2], [-7.12, 4.01, 20.02], [-5.22, 1.3, 20.02], [-7.77, 1.3, 20.72], [-4.97, -1.3, 20.72], [-8.92, -0.0, 21.54], [-6.17, 2.66, 21.79], [-10.11, 0.84, 22.69], [-2.63, -0.84, 22.69], [-7.5, 1.8, 23.59], [-5.23, -1.8, 23.6], [-1.26, 0.0, 24.41], [-8.71, 2.66, 24.67], [-9.95, 1.42, 25.51], [-2.82, -1.39, 25.49], [-4.95, 4.0, 26.27], [-7.38, 1.31, 26.28], [-6.15, 2.67, 26.94], [-8.95, 0.01, 27.17], [-7.2, 3.62, 28.05], [-4.94, 1.81, 28.14], [-10.44, -1.09, 7.11], [-2.29, 1.1, 7.11], [-3.62, 2.66, 8.1], [-1.27, 0.0, 8.15], [-12.69, -1.27, 8.97], [-10.63, -4.04, 8.97], [-2.65, 1.32, 9.79], [-4.59, 3.99, 9.79], [-3.82, 0.0, 10.56], [-11.66, -2.65, 10.8], [-5.04, 0.85, 11.67], [-12.79, -0.85, 11.67], [-2.43, 1.81, 12.55], [-4.82, 3.5, 12.55], [-11.46, -0.0, 13.44], [-3.62, 2.66, 13.69], [-4.77, 1.36, 14.51], [-13.06, -1.36, 14.51], [-10.51, -1.36, 15.22], [-2.23, 1.36, 15.22], [-11.66, -2.66, 16.04], [-3.82, 0.0, 16.28], [-12.86, -1.81, 17.18], [-10.47, -3.5, 17.18], [-10.27, -0.84, 18.06], [-2.47, 0.84, 18.06], [-3.62, 2.66, 18.95], [-1.27, 0.0, 19.2], [-12.61, -1.3, 20.02], [-10.71, -4.01, 20.02], [-2.67, 1.3, 20.72], [-4.57, 4.01, 20.72], [-3.82, 0.0, 21.54], [-11.66, -2.66, 21.79], [-5.01, 0.84, 22.69], [-12.82, -0.84, 22.69], [-2.41, 1.8, 23.59], [-4.84, 3.49, 23.59], [-11.48, -0.01, 24.38], [-3.61, 2.65, 24.69], [-4.82, 1.37, 25.53], [-13.02, -1.38, 25.49], [-10.4, -1.32, 26.15], [-2.28, 1.33, 26.33], [-11.6, -2.64, 26.98], [-3.79, -0.0, 27.28], [-12.55, -1.56, 28.11], [-10.42, -3.56, 28.01], [-5.34, -1.09, 7.11], [-12.48, 1.1, 7.11], [-9.11, -2.65, 8.1], [-11.46, 0.0, 8.15], [-7.59, -1.27, 8.97], [-10.24, 1.27, 8.97], [-8.14, -3.99, 9.79], [-10.08, -1.32, 9.79], [-14.01, 0.0, 10.56], [-6.57, -2.65, 10.8], [-10.53, -4.46, 11.67], [-7.7, -0.85, 11.67], [-7.92, -3.5, 12.55], [-10.31, -1.81, 12.55], [-6.37, -0.0, 13.44], [-9.12, -2.66, 13.69], [-10.27, -3.95, 14.51], [-7.96, -1.36, 14.51], [-5.42, -1.36, 15.22], [-12.42, 1.36, 15.22], [-6.57, -2.66, 16.04], [-14.01, 0.0, 16.28], [-7.76, -1.81, 17.18], [-10.07, 1.81, 17.18], [-5.18, -0.84, 18.06], [-12.66, 0.84, 18.06], [-9.12, -2.66, 18.95], [-11.46, 0.0, 19.2], [-7.52, -1.3, 20.02], [-10.31, 1.3, 20.02], [-8.16, -4.01, 20.72], [-10.07, -1.3, 20.72], [-14.01, 0.0, 21.54], [-6.57, -2.66, 21.79], [-10.51, -4.47, 22.69], [-7.72, -0.84, 22.69], [-7.9, -3.5, 23.54], [-10.33, -1.79, 23.51], [-6.35, 0.01, 24.41], [-9.14, -2.66, 24.62], [-10.31, -3.94, 25.41], [-7.86, -1.41, 25.48], [-5.36, -1.32, 26.33], [-12.51, 1.31, 26.17], [-6.65, -2.65, 26.85], [-13.98, -0.02, 27.29], [-7.83, -1.8, 28.06], [-10.4, 1.54, 28.08], [-13.42, 0.81, 40.89], [-13.45, -1.71, 40.23], [-11.39, 0.29, 39.78], [-6.64, -2.47, 38.99], [-12.66, -0.96, 38.01], [-7.88, -3.7, 37.25], [-5.82, -1.71, 36.69], [-10.63, 0.99, 35.89], [-13.38, 0.85, 34.93], [-13.47, -1.78, 34.14], [-11.41, 0.25, 33.62], [-6.69, -2.57, 32.92], [-12.62, -0.98, 31.93], [-12.5, 1.39, 31.06], [-6.0, -1.61, 30.81], [-10.32, 1.39, 29.99], [-11.07, -1.85, 40.89], [-11.1, -4.36, 40.23], [-9.04, -2.36, 39.78], [-8.99, 0.18, 38.99], [-10.32, -3.61, 38.01], [-10.23, -1.05, 37.25], [-8.17, 0.95, 36.69], [-8.28, -1.67, 35.89], [-11.03, -1.8, 34.93], [-11.17, -4.39, 34.08], [-9.13, -2.46, 33.52], [-9.04, 0.03, 32.8], [-10.29, -3.58, 31.58], [-10.38, -0.95, 30.91], [-8.09, 0.61, 30.6], [-8.33, -1.83, 29.98], [-6.95, 2.13, 40.89], [-6.98, -0.38, 40.23], [-4.92, 1.62, 39.78], [-4.87, 4.16, 38.99], [-6.2, 0.37, 38.01], [-6.11, 2.93, 37.25], [-14.64, -0.38, 36.69], [-4.16, 2.31, 35.89], [-6.91, 2.18, 34.93], [-7.04, -0.43, 34.1], [-4.93, 1.58, 33.62], [-4.86, 4.17, 32.85], [-5.96, 0.67, 31.67], [-6.26, 3.12, 31.16], [-14.52, -0.59, 30.51], [-4.35, 2.23, 29.97], [-4.6, -0.52, 40.89], [-9.33, 2.28, 40.23], [-2.57, -1.04, 39.78], [-2.52, 1.51, 38.99], [-8.54, 3.02, 38.01], [-3.76, 0.28, 37.25], [-12.29, -3.03, 36.69], [-1.81, -0.34, 35.89], [-4.56, -0.48, 34.93], [-9.32, 2.16, 34.07], [-2.65, -1.08, 33.62], [-2.51, 1.47, 32.73], [-8.59, 2.9, 31.78], [-3.65, 0.05, 30.95], [-12.48, -2.95, 30.52], [-1.47, -0.01, 29.92]], "relaxed_positions_A": [[-4.95, 4.22, 7.11], [-7.39, 1.1, 7.11], [-8.72, 2.66, 8.1], [-6.37, 0.0, 8.15], [-7.19, 4.04, 8.97], [-5.14, 1.27, 8.97], [-7.75, 1.32, 9.79], [-4.99, -1.32, 9.79], [-8.92, 0.0, 10.56], [-6.17, 2.66, 10.8], [-10.13, 0.85, 11.67], [-2.6, -0.85, 11.67], [-7.52, 1.81, 12.55], [-5.21, -1.81, 12.55], [-1.27, 0.0, 13.44], [-8.72, 2.66, 13.69], [-9.87, 1.36, 14.51], [-2.87, -1.36, 14.51], [-5.02, 3.95, 15.22], [-7.32, 1.36, 15.22], [-6.17, 2.66, 16.04], [-8.92, 0.0, 16.28], [-7.36, 3.5, 17.18], [-4.98, 1.81, 17.18], [-4.78, 4.47, 18.06], [-7.56, 0.84, 18.06], [-8.72, 2.66, 18.95], [-6.37, 0.0, 19.2], [-7.12, 4.01, 20.02], [-5.22, 1.3, 20.02], [-7.77, 1.3, 20.72], [-4.97, -1.3, 20.72], [-8.92, 0.0, 21.54], [-6.17, 2.66, 21.79], [-10.11, 0.84, 22.69], [-2.63, -0.84, 22.69], [-7.52, 1.8, 23.58], [-5.2, -1.8, 23.59], [-1.26, -0.0, 24.48], [-8.7, 2.65, 24.71], [-9.92, 1.42, 25.54], [-2.81, -1.4, 25.52], [-4.96, 4.0, 26.31], [-7.37, 1.28, 26.27], [-6.16, 2.64, 26.99], [-8.95, 0.02, 27.29], [-7.3, 3.46, 28.1], [-4.93, 1.82, 28.19], [-10.44, -1.09, 7.11], [-2.29, 1.1, 7.11], [-3.62, 2.66, 8.1], [-1.27, 0.0, 8.15], [-12.69, -1.27, 8.97], [-10.63, -4.04, 8.97], [-2.65, 1.32, 9.79], [-4.59, 3.99, 9.79], [-3.82, 0.0, 10.56], [-11.66, -2.65, 10.8], [-5.04, 0.85, 11.67], [-12.79, -0.85, 11.67], [-2.43, 1.81, 12.55], [-4.82, 3.5, 12.55], [-11.46, 0.0, 13.44], [-3.62, 2.66, 13.69], [-4.77, 1.36, 14.51], [-13.06, -1.36, 14.51], [-10.51, -1.36, 15.22], [-2.23, 1.36, 15.22], [-11.66, -2.66, 16.04], [-3.82, 0.0, 16.28], [-12.86, -1.81, 17.18], [-10.47, -3.5, 17.18], [-10.27, -0.84, 18.06], [-2.47, 0.84, 18.06], [-3.62, 2.66, 18.95], [-1.27, 0.0, 19.2], [-12.61, -1.3, 20.02], [-10.71, -4.01, 20.02], [-2.67, 1.3, 20.72], [-4.57, 4.01, 20.72], [-3.82, 0.0, 21.54], [-11.66, -2.66, 21.79], [-5.01, 0.84, 22.69], [-12.82, -0.84, 22.69], [-2.42, 1.8, 23.59], [-4.81, 3.48, 23.6], [-11.48, -0.01, 24.45], [-3.61, 2.65, 24.74], [-4.79, 1.36, 25.56], [-13.02, -1.38, 25.53], [-10.38, -1.31, 26.15], [-2.25, 1.31, 26.34], [-11.57, -2.64, 27.01], [-3.76, -0.02, 27.39], [-12.5, -1.59, 28.17], [-10.33, -3.45, 28.03], [-5.34, -1.09, 7.11], [-12.48, 1.1, 7.11], [-9.11, -2.65, 8.1], [-11.46, 0.0, 8.15], [-7.59, -1.27, 8.97], [-10.24, 1.27, 8.97], [-8.14, -3.99, 9.79], [-10.08, -1.32, 9.79], [-14.01, 0.0, 10.56], [-6.57, -2.65, 10.8], [-10.53, -4.46, 11.67], [-7.7, -0.85, 11.67], [-7.92, -3.5, 12.55], [-10.31, -1.81, 12.55], [-6.37, 0.0, 13.44], [-9.12, -2.66, 13.69], [-10.27, -3.95, 14.51], [-7.96, -1.36, 14.51], [-5.42, -1.36, 15.22], [-12.42, 1.36, 15.22], [-6.57, -2.66, 16.04], [-14.01, 0.0, 16.28], [-7.76, -1.81, 17.18], [-10.07, 1.81, 17.18], [-5.18, -0.84, 18.06], [-12.66, 0.84, 18.06], [-9.12, -2.66, 18.95], [-11.46, 0.0, 19.2], [-7.52, -1.3, 20.02], [-10.31, 1.3, 20.02], [-8.16, -4.01, 20.72], [-10.07, -1.3, 20.72], [-14.01, 0.0, 21.54], [-6.57, -2.66, 21.79], [-10.51, -4.47, 22.69], [-7.72, -0.84, 22.69], [-7.92, -3.5, 23.54], [-10.3, -1.79, 23.52], [-6.34, 0.01, 24.47], [-9.13, -2.65, 24.66], [-10.3, -3.93, 25.44], [-7.86, -1.42, 25.49], [-5.34, -1.33, 26.32], [-12.5, 1.31, 26.21], [-6.64, -2.64, 26.91], [-13.98, -0.03, 27.41], [-7.76, -1.76, 28.1], [-10.4, 1.6, 28.15], [-13.47, 0.83, 40.92], [-13.51, -1.68, 40.26], [-11.44, 0.31, 39.8], [-6.7, -2.45, 39.01], [-12.72, -0.94, 38.04], [-7.93, -3.68, 37.27], [-5.88, -1.68, 36.72], [-10.69, 1.01, 35.92], [-13.44, 0.87, 34.95], [-13.54, -1.75, 34.15], [-11.48, 0.28, 33.66], [-6.73, -2.55, 32.93], [-12.7, -0.97, 31.98], [-12.56, 1.37, 31.04], [-6.11, -1.54, 30.84], [-10.32, 1.49, 30.08], [-11.13, -1.82, 40.92], [-11.16, -4.34, 40.26], [-9.1, -2.34, 39.8], [-9.04, 0.2, 39.01], [-10.37, -3.59, 38.04], [-10.28, -1.03, 37.27], [-8.22, 0.97, 36.72], [-8.34, -1.64, 35.92], [-11.09, -1.78, 34.95], [-11.19, -4.39, 34.07], [-9.17, -2.44, 33.58], [-9.13, 0.02, 32.8], [-10.37, -3.54, 31.64], [-10.5, -0.92, 30.9], [-8.13, 0.65, 30.68], [-8.43, -1.81, 30.06], [-7.01, 2.16, 40.92], [-7.04, -0.36, 40.26], [-4.98, 1.64, 39.8], [-4.92, 4.19, 39.01], [-6.25, 0.39, 38.04], [-6.16, 2.96, 37.27], [-14.69, -0.36, 36.72], [-4.22, 2.34, 35.92], [-6.97, 2.2, 34.95], [-7.11, -0.4, 34.1], [-5.0, 1.56, 33.65], [-4.94, 4.17, 32.83], [-5.91, 0.77, 31.58], [-6.33, 3.19, 31.09], [-14.54, -0.45, 30.51], [-4.34, 2.3, 30.01], [-4.66, -0.5, 40.92], [-9.39, 2.3, 40.26], [-2.63, -1.01, 39.8], [-2.58, 1.53, 39.01], [-8.6, 3.05, 38.04], [-3.81, 0.3, 37.27], [-12.34, -3.01, 36.72], [-1.87, -0.32, 35.92], [-4.62, -0.45, 34.95], [-9.34, 2.15, 34.06], [-2.7, -1.06, 33.64], [-2.56, 1.5, 32.73], [-8.65, 2.98, 31.78], [-3.65, 0.05, 30.93], [-12.51, -2.87, 30.5], [-1.5, 0.05, 29.83]], "largest_force_eV_per_A": 0.071}, "run_times": ["structure search with the learned potential PET-MAD and D3 (208 atoms): 352 s on 16 vCPUs (AMD EPYC).", "r²SCAN+rVV10 potentials and edges of a bulk crystal in our DFT code (12 atoms): 18 s on 16 vCPUs (AMD EPYC).", "HSE06 band edges of a bulk crystal in our DFT code (12 atoms): 48 s on 16 vCPUs (AMD EPYC).", "r²SCAN+rVV10 relaxation of a slab in our DFT code, 3 runs (144 to 208 atoms): 455 to 6,701 s each on 16 vCPUs (AMD EPYC, Intel Xeon).", "r²SCAN+rVV10 single point of a slab in our DFT code (208 atoms): 1,984 s on 60 vCPUs (AMD EPYC).", "r²SCAN+rVV10 single point of a slab in our DFT code (144 atoms): 731 s on 16 vCPUs (AMD EPYC).", "r²SCAN+rVV10 relaxation of a slab in our DFT code (64 atoms): 331 s on 16 vCPUs (Intel Xeon).", "r²SCAN+rVV10 single point of a slab in our DFT code (64 atoms): 275 s on 16 vCPUs (Intel Xeon)."]}